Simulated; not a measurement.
{"formula": "CaIn6Te10", "space_group": "C2", "property": "Bader charges", "method": {"name": "r²SCAN+rVV10, with Bader's analysis of the density", "program": "our DFT code", "known_error": "In our tests on over 100 crystals, our DFT code's and VASP's mean charges of an element differed by 0.01 e in the median, and by about 0.3 e at most, in perchlorates, where our DFT code's match a calculation with all the electrons."}, "notes": ["Sites are numbered by element in the order of the structure's list, and are given only where an element's atoms differ by 0.05 e or more.", "A Bader charge is not an oxidation state: in a salt it's usually smaller, and in an alloy it also counts how the atoms share the space.", "Our own script averages the atoms' charges, and gives any maximum of the density on a bond between two like atoms of a non-metal or metalloid to those atoms.", "The values leave out spin–orbit coupling.", "The remaining notes are on the crystal's structure and ground state.", "The gap in r²SCAN+rVV10 is typically 20 to 30% too narrow, by our tests.", "With spin–orbit coupling a gap in r²SCAN+rVV10 is usually too narrow, so it needn't be nearer the real one than the gap without."], "caution": "The crystal's structure or ground state is in some doubt; see the notes after the results.", "structure": {"cell": {"a": 15.385, "b": 15.035, "c": 10.649, "beta": 90.52}, "sites": [["Ca", "4c", 0.1274, 0.0024, 0.2543], ["In", "4c", 0.0377, 0.6623, 0.3291], ["In", "4c", 0.0462, 0.174, 0.8278], ["In", "4c", 0.1439, 0.8604, 0.5736], ["In", "4c", 0.2075, 0.2394, 0.1279], ["In", "4c", 0.216, 0.5243, 0.1569], ["In", "4c", 0.2451, 0.2939, 0.749], ["Te", "2a", 0, 0.0404, 0], ["Te", "2b", 0, 0.9658, 0.5], ["Te", "4c", 0.0541, 0.4897, 0.2508], ["Te", "4c", 0.085, 0.7969, 0.1605], ["Te", "4c", 0.0953, 0.2075, 0.3289], ["Te", "4c", 0.1166, 0.3302, 0.9341], ["Te", "4c", 0.1312, 0.6752, 0.5651], ["Te", "4c", 0.1675, 0.8762, 0.8355], ["Te", "4c", 0.1842, 0.1257, 0.6674], ["Te", "4c", 0.2093, 0.5769, 0.905], ["Te", "4c", 0.2192, 0.4252, 0.5689]], "relaxed_in": "r²SCAN+rVV10", "starting_structure": "a guess, made by putting other elements into another crystal's structure, and relaxing or resizing it with learned potentials"}, "values": {"mean_charges_e": {"Ca": 1.49, "In": 0.79, "Te": -0.63}, "charges_of_unlike_sites_e": {"Te1": -0.78, "Te2": -0.83, "Te3": -0.53, "Te4": -0.68, "Te5": -0.68, "Te6": -0.52, "Te7": -0.56, "Te8": -0.56, "Te9": -0.55, "Te10": -0.7, "Te11": -0.66}, "mean_basin_volumes_Å3": {"Ca": 15.9, "In": 23.1, "Te": 45.4}}, "ground_state": {"method": "r²SCAN+rVV10", "program": "our DFT code", "energy_above_hull_meV_per_atom": 6, "magnetic_order": "none"}, "notes_on_the_results": {"notes": ["The remaining notes are on the crystal's structure and ground state.", "The ground state's band edges weren't searched for again with spin–orbit coupling, so its gap with that may be too wide."]}, "run_times": {"this_property": ["Our DFT code, r²SCAN+rVV10 single point with Bader charges (34 atoms, 32 k-points): 72 s on 16 vCPUs (AMD EPYC)."]}}